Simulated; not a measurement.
{"formula": "Hf3AuGa3", "space_group": "C2/m", "property": "orbital make-up of the electronic states", "method": {"name": "r²SCAN, with Löwdin's projections of the states", "program": "our DFT code", "known_error": "In our tests on 61 crystals, our DFT code and VASP agreed within 0.05 eV on a centre and 1 point on a share nine times in ten, but another choice of orbitals often changes a share by 10 to 60% of itself, and typically moves a centre by 0.1 eV, or by 0.3 for an early metal's d and 0.7 for a metal's p."}, "notes": ["Our DFT code projects the states on free atoms' orbitals, made orthogonal by Löwdin's method, and our own script averages over energy, so counts and shares are approximate.", "A shell's centre is the mean energy of the middle 80% of its filled states, over all its element's atoms, and its marks are the means around their 10% and 90% points. Its count includes its share of the bonds, so a formally empty shell has one too.", "Energies are from the Fermi level, and states are counted down to −12 eV, or −17 for Hf 5d, Ga 4s and Ga 4p. A shell may have gaps between its marks, so its centre is a mean and needn't be a level. Weight in a distant band can pull a mark far out, and the centre too.", "Densities of states are of both spins, and are converged to about 5%, except beside narrow peaks and in dips. Those at the Fermi level are averaged over about 0.1 eV, so beside a steep edge they take in its tail.", "The rest of the states lies in shells that aren't named, such as most elements' outer s, or in no orbital, as between the atoms. Most metals' empty p shells aren't projected on, so their neighbours' counts and shares take in part of that weight.", "These states are calculated without spin–orbit coupling, which would split Au 5d and Hf 5d."], "structure": {"cell": {"a": 10.213, "b": 4.016, "c": 13.191, "beta": 108.77}, "sites": [["Hf", "4i", 0.0119, 0, 0.3674], ["Hf", "4i", 0.1108, 0, 0.9237], ["Hf", "4i", 0.2356, 0, 0.2201], ["Au", "4i", 0.2708, 0, 0.6147], ["Ga", "4i", 0.3758, 0, 0.4559], ["Ga", "4i", 0.3859, 0, 0.9274], ["Ga", "4i", 0.4905, 0, 0.7788]], "relaxed_in": "r²SCAN", "starting_structure": "a guess, made by putting other elements into a known structure and scaling its cell"}, "values": {"filled_shells": {"Hf 5d": {"electrons_per_atom": 3.0, "centre_eV": -2.06, "lower_mark_eV": -6.4, "upper_mark_eV": -0.3}, "Au 5d": {"electrons_per_atom": 9.4, "centre_eV": -5.74, "lower_mark_eV": -6.9, "upper_mark_eV": -4.2}, "Ga 4s": {"electrons_per_atom": 1.1, "centre_eV": -7.14, "lower_mark_eV": -9.7, "upper_mark_eV": -2.9}, "Ga 4p": {"electrons_per_atom": 2.5, "centre_eV": -3.1, "lower_mark_eV": -7.3, "upper_mark_eV": -0.9}}, "states_at_the_fermi_level_per_eV_per_atom": 0.6, "mean_states_per_eV_per_atom_in_ranges_from_the_fermi_level": {"−1.5 to 0 eV": 0.67, "−0.3 to 0 eV": 0.53, "0 to 0.3 eV": 0.45, "0 to 1.5 eV": 0.4}, "shares_at_the_fermi_level_percent": {"Hf 5d": 78, "Ga 4p": 13, "Au 5d": 4, "Ga 4s": 1, "the rest": 5}, "states_at_the_fermi_level_per_eV_per_atom_of_its_element": {"Hf 5d": 1.09, "Au 5d": 0.17, "Ga 4s": 0.011, "Ga 4p": 0.18}}, "ground_state": {"method": "r²SCAN", "program": "our DFT code", "energy_above_hull_meV_per_atom": 36, "magnetic_order": "none"}, "notes_on_the_results": {"notes": ["Within 1.5 eV of the Fermi level the density of states, per eV and atom and averaged over about 0.1 eV, is highest (0.93) at −1.45 eV. It stays above half of that from −2.38 to −0.38 eV, which reaches beyond those 1.5 eV. Within 1.5 eV of the Fermi level it is lowest (0.26) at +1.35 eV."]}, "run_times": {"this_property": ["Our DFT code, r²SCAN single point with density of states (14 atoms, 10×10×10 k-mesh, 18×18×18 k-mesh for the density of states): 6.2 min on 16 vCPUs (Intel Xeon)."]}}